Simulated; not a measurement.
{"formula": "Ra2ZnReO6", "space_group": "Fm-3m", "property": "Bader charges", "method": {"name": "r²SCAN, with Bader's analysis of the density", "program": "our DFT code", "known_error": "In our tests on over 100 crystals, our DFT code's and VASP's mean charges of an element differed by 0.01 e in the median, and by about 0.3 e at most, in perchlorates, where our DFT code's match a calculation with all the electrons."}, "notes": ["A Bader charge is not an oxidation state: in a salt it's usually smaller, and in an alloy it also counts how the atoms share the space.", "Our own script averages the atoms' charges, and gives any maximum of the density on a bond between two like atoms of a non-metal or metalloid to those atoms.", "Electrons between the atoms, as in an electride, count as an atom's unless the density has a maximum there.", "The values leave out spin–orbit coupling.", "The remaining notes are on the crystal's structure and ground state.", "Nearly all the compounds of Ra from which the hull is built are copies of like elements' compounds, so a missing competing phase is likelier than usual.", "Without a U, r²SCAN can turn an insulating oxide or halide with moments into a metal.", "The magnetic orders were compared without spin–orbit coupling, which is strong on Re, and can change which is lowest.", "r²SCAN can give a metal moments that are too large, or that the real one lacks, and can choose the wrong order."], "caution": "The crystal's structure or ground state is in some doubt; see the notes after the results.", "structure": {"cell": {"a": 8.221}, "sites": [["Ra", "8c", 0.25, 0.25, 0.25], ["Zn", "4a", 0, 0, 0], ["Re", "4b", 0.5, 0.5, 0.5], ["O", "24e", 0.2645, 0, 0]], "relaxed_in": "r²SCAN", "starting_structure": "a guess, made by putting other elements into another crystal's structure, with its cell estimated from like compounds, by learned potentials and a fit to DFT's volumes"}, "values": {"mean_charges_e": {"Ra": 1.64, "Zn": 1.4, "Re": 2.75, "O": -1.24}, "mean_basin_volumes_Å3": {"Ra": 23.4, "Zn": 9.2, "Re": 9.3, "O": 12.3}}, "ground_state": {"method": "r²SCAN", "program": "our DFT code", "energy_above_hull_meV_per_atom": 23, "magnetic_order": "ferromagnetic"}, "notes_on_the_results": {"notes": ["The remaining notes are on the crystal's structure and ground state.", "The Re ions lie on a symmetry axis and, by a rough count from the net moment, may have their d level partly filled. Uniform strains that split it led to no clearly lower state, but no run started from a Jahn–Teller distortion that alternates from ion to ion. So r²SCAN could have missed a gap that needs such a distortion, or an order of the orbitals or charges."]}, "run_times": {"this_property": ["Our DFT code, r²SCAN single point with Bader charges (10 atoms, 1,024 k-points, spin-polarised): 28 s on 4 vCPUs (AMD EPYC)."]}}